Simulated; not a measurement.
{"reaction": "Si(CH3)2(N(CH3)2)2 + cyclo[OSiH2OSiH2OSiH2OSiH2] → Si(CH3)2(N(CH3)2)(OSiH2OSiH2OSiH2OSiH2N(CH3)2)", "site": "cyclo[OSiH2OSiH2OSiH2OSiH2] stands for a siloxane ring of four Si. The surface is silica.", "what": "Exchange, which opens the ring. It breaks Si–N and Si–O, and makes Si–O and Si–N.", "about": "In area-selective deposition, unwanted growth often starts at a few sites or flaws of the surface that should stay bare. This is one first reaction at such a site, of a precursor, a fragment of one, an inhibitor, a co-reactant or a by-product. The second reactant is a small molecule that stands for one site of a surface, and its other groups only cap the bonds that would go on into the solid. It's free in the gas, so it lacks the solid's stiffness, crowding and neighbouring sites, and a cap that bends round and binds can set a value or a trend. Each molecule is taken as a monomer, though some dimerise, as many of Al's do. The entropies and rates are those of two free molecules, so they don't give a chance of sticking to a surface. The reaction was listed by rule, so the same pair may react faster in another way, and its molecules may never have been made. A complex may be held by a cap, and needn't be the lowest. Formulas show which atoms were joined at the start, and no multiple bonds.", "method": {"program": "PySCF 2.15.1, in Gaussian basis sets with density fitting. Elements beyond Kr have scalar-relativistic core potentials, and lighter ones no relativity.", "search": "The learned potential OrbMol-v2 searched each molecule's shapes, conformers and spins. It sought the path from random guesses with the bonds half made, and by drawing the free molecules together, and followed each saddle down on both sides. Isomers of one complex are taken to interconvert freely.", "structures": "The lowest few forms of each molecule and the lowest path's saddles were relaxed in ωB97X-D3(BJ), in def2-TZVP with def2-SVP on C and H. So were that path's intermediates, and the reactants' complex and the deepest one where the potential binds them by over 34 kJ/mol, in one whole spin. That functional also gave the harmonic vibrations (by finite differences), the dipoles, the Mayer bond orders and the Hirshfeld charges, whose free atoms are spherical, spin-restricted Hartree–Fock ones.", "energies": "Single points on those structures in def2-TZVPD, with no counterpoise correction. ωB97M-V is the main method, and each molecule has the spin that is lowest in it. Open shells are unrestricted, and so is a singlet saddle, pair's complex or molecule with a partly filled d shell, where ωB97X-D3(BJ) finds that lower. Those states were tested for stability only in that functional, from which the others start. The d⁰ molecules of Cr, Ru and Os were tested too, unless a doubt says otherwise, but are taken as open shells only where all four functionals prefer that by 8 kJ/mol or more, since exact exchange favours it. Other singlet molecules are restricted and untested. r²SCAN has no exact exchange, and usually puts barriers too low. Spin–orbit coupling is left out, but for the levels of free O, OH and halogen atoms, which are from separate first-order PBE0 runs in our DFT code.", "thermal_terms": "Ideal gases at 1 bar, of rigid rotors with unscaled harmonic vibrations, each in one conformer. The entropy of modes under about 100 cm⁻¹ is damped by Grimme's formula. All the methods share these terms.", "rates": "Transition-state theory from the free reactants over each saddle, with Eckart's tunnelling. That is in series with their meeting, as hard spheres 5 Å across, and with the products' parting, by detailed balance with such a meeting (or for a single product, with its falling apart at kT/h). They're forward rates, in the limit of high pressure, with any complex in a steady state. An error of 10 kJ/mol changes one eightfold at 300 °C. The shared entropies' error can be tenfold too, and isn't in the spread.", "starts": "The second search also started from saddles that further searches had found on the potential, mostly by starting from the same molecule's at other sites."}, "known_errors": ["Against measurements on small molecules, ωB97M-V missed three of our five marks. Its reaction enthalpies are off by 7 kJ/mol on average (8%) in 27 cases with no transition metal, which passed, and by 20 (24%) in 14 with one, which missed. Its 16 rates of abstraction are off threefold on average, which passed. Its 12 other rates are off twentyfold, and their changes between like cases by 106%, which missed. The worst are its only two of transition metals: Ti(NMe2)4 with NH3 is ten million times too slow, for no known reason, and Fe(CO)4 with H2, which changes spin, 20,000 times too fast. Its 20 activation energies are off by 7 kJ/mol (42%), which missed. In that order CCSD(T), which lacks that Ti case, is off by 6%, 16%, elevenfold, eightfold and 21%. Four more cases have no calculated rate. Nearly all the rates are of silanes and germanes, and none is of Mo, W, Ru, Rh or Ir, nor of an exchange between centres, a silylation, an addition to an oxo or a transfer of O.", "In 47 random cases with a rate, most of them small, a separate search from other random starts gave one over ten times higher in 1 (2%), by 300,000 times, and over ten times lower in 2.", "DFT refines only the potential's lowest saddle for a stage, unless that fails. ", "No site's model was checked against a measurement on a surface. So a small difference between two sites may be chance."], "molecules": {"Si(CH3)2(N(CH3)2)2": {"spin": "singlet", "reacting_bonds": ["Si–N 1.73 Å, order 1.09"], "charges_e": ["Si +0.43"], "dipole_D": 0.1, "symmetry_number": 2}, "cyclo[OSiH2OSiH2OSiH2OSiH2]": {"spin": "singlet", "reacting_bonds": ["Si–O 1.63 Å, order 1.12"], "charges_e": ["Si +0.50"], "dipole_D": 0.0, "symmetry_number": 4}, "Si(CH3)2(N(CH3)2)(OSiH2OSiH2OSiH2OSiH2N(CH3)2)": {"spin": "singlet", "reacting_bonds": ["Si–O 1.66 Å, order 1.02", "Si–N 1.71 Å, order 1.12"], "charges_e": ["Si +0.47", "Si +0.42"], "dipole_D": 0.97, "symmetry_number": 1}}, "the_parted_bond_in_the_product": "Si–N 5.75 Å, order 0.00", "reaction_enthalpy_at_298_K_kJ_mol": {"ωB97M-V": -37.8, "PW6B95-D3(BJ)": -46.1, "PBE0-D3(BJ)": -36.0, "r²SCAN-D4": -34.2, "range": "11.9 kJ/mol, 31% of their mean size", "signs": "agree"}, "of_which_zero_point_kJ_mol": 6.3, "reaction_entropy_at_298_K_J_mol_K": -187.2, "ωB97M-V_reaction_free_energy_at_1_bar_kJ_mol": {"100 °C": 32.5, "200 °C": 51.6, "300 °C": 70.5, "400 °C": 89.2}, "paths": [{"whole_spin": "singlet", "tries": 202, "path": "The lowest that one search found. A lower one may exist.", "another_search": "Those tries were in two searches, and the other's path is 0.6 powers of ten slower at 300 °C in ωB97M-V.", "stages": [{"saddle_between": "the reactants' complex and an intermediate with both the old and the new bonds, by descents in DFT", "imaginary_mode_cm-1": "80i", "enthalpy_over_the_free_reactants_at_298_K_kJ_mol": {"ωB97M-V": 76.0, "PW6B95-D3(BJ)": 70.6, "PBE0-D3(BJ)": 73.6, "r²SCAN-D4": 80.5, "range": "9.9 kJ/mol, 13% of their mean size", "signs": "agree"}, "of_which_zero_point_kJ_mol": 17.0, "entropy_at_298_K_J_mol_K": -260.2, "parting": ["Si–N 1.90 Å, order 0.73", "Si–O 1.78 Å, order 0.75"], "forming": ["Si–O 1.84 Å, order 0.70", "Si–N 2.00 Å, order 0.59"], "other_bonds_between_the_two": ["N–Si 2.06 Å, order 0.49"], "charge_on_the_first_reactants_atoms_e": 0.32, "structure_Å": "C 0.00 0.00 0.00; H 0.48 -0.81 -0.58; H -0.74 -0.46 0.68; H -0.54 0.65 -0.69; N 0.98 0.77 0.77; C 1.71 -0.14 1.66; H 1.01 -0.63 2.36; H 2.44 0.43 2.27; H 2.25 -0.92 1.10; Si 2.16 1.95 -0.12; C 3.07 0.60 -1.09; H 3.68 -0.08 -0.48; H 2.34 -0.01 -1.63; H 3.74 1.05 -1.84; C 1.14 2.91 -1.36; H 0.20 2.39 -1.61; H 0.87 3.91 -0.99; H 1.71 3.02 -2.29; N 3.67 3.06 0.16; C 4.79 2.29 0.74; H 4.43 1.67 1.58; H 5.26 1.64 -0.01; H 5.55 2.98 1.14; C 4.17 3.87 -0.95; H 4.93 4.58 -0.57; H 3.36 4.45 -1.39; H 4.64 3.25 -1.73; O -0.32 3.71 2.65; Si -0.71 4.22 4.14; H -2.05 4.85 4.12; H -0.69 3.07 5.09; O 0.36 5.35 4.65; Si 1.85 5.72 4.09; H 2.73 5.92 5.27; H 1.77 6.97 3.29; O 2.42 4.51 3.18; Si 2.89 4.20 1.60; H 2.27 5.21 0.71; H 4.32 4.56 1.87; O 1.80 2.80 1.48; Si 0.17 2.31 1.86; H -0.81 2.41 0.75; H -0.02 1.34 2.97"}], "lowest_complexes_found": [{"what": "the reactants' complex", "enthalpy_over_the_free_reactants_at_298_K_kJ_mol": {"ωB97M-V": -25.8, "PW6B95-D3(BJ)": -27.8, "PBE0-D3(BJ)": -21.4, "r²SCAN-D4": -19.3, "range": "8.5 kJ/mol, 36% of their mean size", "signs": "agree"}, "entropy_at_298_K_J_mol_K": -220.1, "parting": ["Si–N 1.81 Å, order 0.82", "Si–O 1.66 Å, order 0.99"], "forming": ["Si–O 3.15 Å, order 0.02", "Si–N 2.23 Å, order 0.39"], "charge_on_the_first_reactants_atoms_e": 0.26}]}], "rates": {"°C": [100, 200, 300, 400], "log10_rate_constant_cm3_per_molecule_and_s": {"ωB97M-V": [-30.5, -27.9, -26.1, -24.8], "PW6B95-D3(BJ)": [-29.7, -27.3, -25.6, -24.4], "PBE0-D3(BJ)": [-30.1, -27.6, -25.9, -24.6], "r²SCAN-D4": [-31.1, -28.4, -26.5, -25.2], "range": [1.4, 1.1, 0.9, 0.8]}, "ωB97M-V_log10_chance_per_collision": [-20.9, -18.3, -16.6, -15.3], "ωB97M-V_limited_at_300_°C_by": "a saddle", "ωB97M-V_tunnelling_factor_at_the_highest_saddle": [1.0, 1.0, 1.0, 1.0]}, "doubts": ["Some of these results are doubtful; see the notes after them."], "notes_on_the_results": {"doubts": ["The highest saddle is also held by another of the model's groups (N–Si 2.06 Å, order 0.49). Unless that is a neighbouring group of the site itself, a surface may not offer it, so the saddle may lie too low.", "In DFT the singlet path stops at an intermediate, and the rest of the way wasn't followed, so a higher saddle may have been missed."]}, "run_times": ["search over shapes, conformers and spins, with the learned potential OrbMol-v2, 2 runs (27 to 43 atoms): 131 to 1,154 s each on 16 vCPUs (AMD EPYC).", "ωB97X-D3(BJ) relaxations and vibrations, and single points in four functionals, in PySCF (27 atoms): 2,065 s on 8 vCPUs (AMD EPYC).", "search over shapes, conformers and spins, with the learned potential OrbMol-v2 (16 atoms): 26 s on 4 vCPUs (Intel Xeon).", "ωB97X-D3(BJ) relaxations and vibrations, and single points in four functionals, in PySCF (16 atoms): 630 s on 16 vCPUs (AMD EPYC).", "ωB97X-D3(BJ) relaxations and vibrations, and single points in four functionals, in PySCF (43 atoms): 15,159 s on 32 vCPUs (AMD EPYC).", "search for a reaction's path, with the learned potential OrbMol-v2 (43 atoms): 3,597 s on 16 vCPUs (AMD EPYC).", "ωB97X-D3(BJ) saddle search and vibrations, and single points in four functionals, in PySCF, 2 runs (43 atoms): 14,392 to 57,263 s each on 32 vCPUs (AMD EPYC).", "ωB97X-D3(BJ) relaxation of a complex, its vibrations, and single points in four functionals, in PySCF, 2 runs (43 atoms): 8,984 to 28,124 s each on 32 vCPUs (AMD EPYC, Intel Xeon).", "search for a reaction's path, with the learned potential OrbMol-v2 (43 atoms): 2,550 s on 32 vCPUs (AMD EPYC)."]}